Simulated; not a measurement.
{"material": "P6/mmm LaZn₅(0001) on R-3c RhF₃(01-12)", "family": "metals on semiconductors and insulators", "design": {"substrate": "RhF3", "film": "LaZn5", "fit": 1}, "method": "One abrupt interface between two stoichiometric slabs in vacuum, at 0 K, with the film strained to the substrate. Indices are on the axes of each space group's standard setting. Each crystal was relaxed beforehand in r²SCAN+rVV10 in VASP. The learned potential PET-MAD ranked its faces and endings, and with D3 chose the arrangement, and but for magnetic metals and some other magnets set the film's thinning and inner displacements and each slab's far face, which DFT holds as they are. r²SCAN+rVV10 in our DFT code (PAW, 480 eV, dipole correction) relaxed up to 6 Å on each side of the interface, and the same atoms of each slab alone, for up to three pairs of endings. The values are those of the pair with the highest work of separation less the cost of its two cuts, which is the potential's less what the bare slabs gain in DFT. Band edges are those of the unstrained bulk crystals in HSE06, plus any spin–orbit shift from r²SCAN in VASP, lined up by the atoms' potentials in each slab's middle, and followed to the interface along any field there.", "check_against_measurements": {"summary": "The barriers were compared with published measurements on 249 pairs, whatever face was measured and with a pair's two barriers related by its measured gap, and were 0.45 eV off for electrons and 0.53 for holes (root mean square), with the largest misses on wide gaps. Their differences between two substrates under one metal beat predicting none, though for electrons only narrowly without the gaps of over 5 eV, but those between two metals on one substrate didn't: they were 0.44 eV off against 0.38, though 70% of those measured at 0.2 eV or more had the right sign. The works were compared with those of 62 pairs, mostly from liquid drops on ceramics or glass and then raised by 28% (the median by which the solid metals' calculated surface energies exceed their liquids' measured surface tensions), and were 0.76 J/m² too high on average, most of all on nitrides, SiC and diamond, and their differences were worse than predicting none (1.04 against 0.54 J/m²). The dipole is unchecked. Where two metals' barriers were calculated to differ by 0.65 eV or more, the measured difference was typically a third of that, so a ranking of metals is the calculation's, and may not hold in real contacts. The 25 electron barriers that were calculated at 0.6 eV or less, with 1.5 eV or more for holes, were 0.5 eV too low on average. About a fifth of the library was added after this comparison: most of its magnets, ordered alloys and semimetals, every crystal of over 24 atoms, and those with Pr, Nd or a noble gas. Eleven electron barriers with those metals, seven of them Cr's, were then 0.77 eV off, or 0.43 without Cr on BN, which was 2.2 eV too low. Three more were stopped unfinished.", "properties": {"electron barrier": {"bar": "missed, with an error in a change of substrate of 0.63 eV, against a bar of 0.40 and 1.31 for predicting no change", "least_change_taken_as_resolved": "0.65 eV"}, "hole barrier": {"bar": "missed, with an error in a change of substrate of 0.80 eV, against a bar of 0.40 and 1.71 for predicting no change", "least_change_taken_as_resolved": "0.8 eV"}}, "failed": {"a barrier's change between two metals on one substrate": "an error of 0.44 eV, against a bar of 0.40 and 0.38 for predicting no change", "work of separation": "an error in a change of 1.04 J/m², against a bar of 0.45 and 0.54 for predicting no change"}}, "known_limit": "Against measurements of liquid metals on crystals with a gap, this method's works of separation did worse than predicting no change. They are those of ideal, clean faces, and can be many times the measured ones, above all on diamond, SiC and nitrides. Our DFT code often warns that a k-mesh, which is shifted off Γ, lacks the crystal's symmetry. For 107 bulk crystals with that warning, the HSE06 gaps were within 0.1 eV of VASP's. Its effect on the slabs is untested.", "warnings": ["Nothing tests how far the two crystals would react in time, or whether this interface could be grown. Other faces, endings or oxygen contents can give very different values."], "caution": "Some of these results are doubtful; see the notes after them.", "substrate": {"formula": "RhF3", "space_group": "R-3c", "lattice_lengths_A": [4.837, 4.837, 13.542], "face": "(01-12)", "cells_in_the_ending": 1, "outer_planes_before_relaxing": "F, F₂ at 1.2 Å, Rh₂ at 1.8 Å, F₂ at 2.4 Å (the cut goes through a plane of F₂, and leaves it partly filled, with F)", "on_the_relaxed_bare_face": "each element's outermost atom lies at a depth of 0.0 Å for F and 1.7 Å for Rh", "hse06_gap_eV": 3.2, "r2scan_rvv10_gap_without_spin_orbit_coupling_eV": 1.43, "spin_orbit_coupling_included": true, "bare_ionisation_energy_eV": 9.55, "bare_electron_affinity_eV": 6.35}, "film": {"formula": "LaZn5", "space_group": "P6/mmm", "lattice_lengths_A": [5.41, 5.41, 4.183], "face": "(0001)", "cells_in_the_ending": 1, "outer_planes_before_relaxing": "LaZn₂, Zn₃ at 2.1 Å", "on_the_relaxed_bare_face": "each element's outermost atom lies at a depth of 0.0 Å for Zn and 0.1 Å for La", "note": "The lattice lengths are the unstrained crystal's, and the bare levels the strained film's.", "bare_work_function_eV": 3.86}, "fit": "2 cells of LaZn₅(0001) on 2 of RhF₃(01-12), with [11-20] along [01-1-1], in 51.4 Å² and 148 atoms; the film is strained by +3.2% and −1.9% in the plane and −0.4% along its normal", "values": {"electron_barrier_eV": 1.32, "hole_barrier_eV": 1.88, "work_of_separation_J_per_m2": 2.82, "shortest_distance_across_A": 2.24, "interface_dipole_eV": -3.81}, "standard_errors": {}, "definitions": {"electron_barrier_eV": "The substrate's conduction edge less the Fermi level.", "hole_barrier_eV": "The Fermi level less the substrate's valence edge.", "work_of_separation_J_per_m2": "The energy to part the interface into two relaxed slabs, with the film still strained.", "shortest_distance_across_A": "The shortest distance between an atom of the substrate and one of the film.", "interface_dipole_eV": "How far joining raises the film's levels against the substrate's, from where a common vacuum level puts them."}, "search": ["the learned potential PET-MAD, with D3's dispersion, relaxed 32 placings of 2 pairs of endings, and has a work of separation of 2.92 J/m² for this one", "RhF₃ ends, before relaxing and in one cell of its face, in F, F₂ at 1.2 Å, Rh₂ at 1.8 Å, F₂ at 2.4 Å (the cut goes through a plane of F₂, and leaves it partly filled, with F)", "LaZn₅ ends, before relaxing and in one cell of its face, in LaZn₂, Zn₃ at 2.1 Å"], "other_endings": ["in the same DFT with LaZn₅ ending in Zn₃, LaZn₂ at 2.1 Å, which ranks 0.47 J/m² behind: electron barrier 1.39 eV, hole barrier 1.81 eV, dipole −3.14 eV and work of separation 2.35 J/m², with a bare work function of 4.60 eV for LaZn₅ and Zn–F nearest across (its joined cell's furthest atom, of Zn, moved 0.72 Å; less sure, for states deep in a bare slab's gap)"], "bonding": "shortest distance across 2.24 Å (Zn–F, the film's atom first); contacts within 1.17 times their covalent radii and 0.7 Å of both atoms' shortest: La–F 15.6 per nm² at 2.43–2.74 Å, Zn–Rh 1.9 per nm² at 2.46 Å, La–Rh 1.9 per nm² at 2.72 Å", "structure": {"cell_A": [[0.0, 5.308, 0.0], [-9.674, 0.0, 0.0], [0.0, 0.0, 50.4]], "symbols": "F F F Rh Rh F F F F F F Rh Rh F F F F F F Rh Rh F F F F F F Rh Rh F F F F F F Rh Rh F F F F F F Rh Rh F F F F F F Rh Rh F F F F F F Rh Rh F F F F F F Rh Rh F F F F F F Rh Rh F F F F F F Rh Rh F F F F F F Rh Rh F F F F F F Rh Rh F F F F F F Rh Rh F F F Zn Zn Zn La Zn Zn Zn Zn Zn La Zn Zn Zn Zn Zn La Zn Zn Zn Zn Zn La Zn Zn Zn Zn Zn La Zn Zn Zn Zn Zn La Zn Zn", "substrate_atoms": 112, "positions_from_the_learned_potential_A": [[-0.87, 2.93, 6.8], [-3.35, 3.68, 7.84], [-4.12, 1.02, 7.83], [-4.93, 2.7, 8.49], [-2.52, 0.04, 8.49], [-1.7, 1.74, 9.11], [-0.88, 4.41, 9.1], [-3.28, 5.14, 10.3], [-4.04, 2.49, 10.3], [-0.79, 0.55, 11.46], [-1.62, 3.2, 11.47], [-2.42, 4.91, 12.07], [-4.83, 2.25, 12.08], [-4.05, 3.96, 12.69], [-3.21, 1.3, 12.69], [-0.84, 2.03, 13.86], [-1.58, 4.68, 13.86], [-3.21, 2.75, 15.02], [-4.05, 0.09, 15.02], [-4.84, 1.8, 15.64], [-2.42, 4.45, 15.64], [-1.63, 0.85, 16.26], [-0.79, 3.51, 16.26], [-3.25, 4.23, 17.42], [-4.0, 1.58, 17.42], [-0.79, 4.95, 18.59], [-1.63, 2.3, 18.59], [-2.42, 4.0, 19.2], [-4.84, 1.35, 19.2], [-4.05, 3.06, 19.82], [-3.21, 0.4, 19.82], [-0.84, 1.13, 20.98], [-1.58, 3.78, 20.98], [-3.21, 1.85, 22.15], [-4.05, 4.5, 22.15], [-4.84, 0.9, 22.77], [-2.42, 3.55, 22.77], [-1.63, 5.26, 23.38], [-0.79, 2.61, 23.38], [-3.25, 3.33, 24.55], [-4.0, 0.68, 24.55], [-0.79, 4.05, 25.71], [-1.63, 1.4, 25.71], [-2.41, 3.1, 26.33], [-4.83, 0.45, 26.34], [-4.01, 2.13, 26.97], [-3.22, 4.79, 26.97], [-0.82, 0.21, 28.13], [-1.64, 2.87, 28.1], [-3.22, 0.84, 29.36], [-4.17, 3.5, 29.33], [-4.84, 5.24, 29.94], [-2.62, 2.56, 30.1], [-1.84, 4.32, 30.73], [-1.01, 1.56, 30.82], [-4.12, 5.05, 31.89], [-5.71, 2.93, 6.8], [-8.19, 3.68, 7.84], [-8.96, 1.02, 7.83], [-0.1, 2.7, 8.49], [-7.36, 0.04, 8.49], [-6.53, 1.74, 9.11], [-5.72, 4.41, 9.1], [-8.11, 5.14, 10.3], [-8.87, 2.49, 10.3], [-5.63, 0.55, 11.46], [-6.46, 3.2, 11.47], [-7.25, 4.91, 12.07], [-9.67, 2.25, 12.08], [-8.88, 3.96, 12.69], [-8.05, 1.3, 12.69], [-5.67, 2.03, 13.86], [-6.42, 4.68, 13.86], [-8.05, 2.75, 15.02], [-8.88, 0.09, 15.02], [-9.67, 1.8, 15.64], [-7.26, 4.45, 15.64], [-6.46, 0.85, 16.26], [-5.63, 3.51, 16.26], [-8.09, 4.23, 17.42], [-8.84, 1.58, 17.42], [-5.63, 4.95, 18.59], [-6.46, 2.3, 18.59], [-7.26, 4.0, 19.2], [-9.67, 1.35, 19.2], [-8.88, 3.06, 19.82], [-8.05, 0.4, 19.82], [-5.67, 1.13, 20.98], [-6.42, 3.78, 20.98], [-8.05, 1.85, 22.15], [-8.88, 4.5, 22.15], [-9.67, 0.9, 22.77], [-7.26, 3.55, 22.77], [-6.46, 5.26, 23.38], [-5.63, 2.61, 23.38], [-8.09, 3.33, 24.55], [-8.84, 0.68, 24.55], [-5.63, 4.05, 25.71], [-6.46, 1.4, 25.71], [-7.24, 3.1, 26.32], [-9.67, 0.44, 26.34], [-8.83, 2.12, 26.99], [-8.07, 4.78, 26.99], [-5.64, 0.22, 28.17], [-6.47, 2.9, 28.07], [-8.09, 0.77, 29.6], [-9.08, 3.43, 29.53], [-0.17, 5.19, 29.96], [-7.4, 2.59, 30.15], [-6.5, 4.33, 30.75], [-5.62, 1.69, 30.64], [-9.37, 4.94, 31.96], [-3.93, 1.59, 43.6], [-1.52, 2.92, 43.53], [-3.93, 4.25, 43.6], [-6.35, 2.92, 41.51], [-3.19, 2.92, 41.43], [-4.68, 0.26, 41.44], [-3.93, 1.59, 39.39], [-1.52, 2.92, 39.41], [-3.93, 4.25, 39.39], [-6.33, 2.89, 37.31], [-3.15, 2.95, 37.39], [-4.74, 0.22, 37.4], [-3.63, 1.4, 35.39], [-1.67, 2.97, 35.18], [-3.9, 4.24, 35.3], [-7.31, 0.86, 32.18], [-3.9, 2.68, 32.21], [-5.34, 2.52, 34.14], [-8.77, 4.24, 43.6], [-6.35, 0.27, 43.53], [-8.77, 1.59, 43.6], [-1.51, 0.27, 41.51], [-8.02, 0.27, 41.43], [-9.52, 2.92, 41.44], [-8.77, 4.25, 39.39], [-6.35, 0.27, 39.41], [-8.77, 1.6, 39.39], [-1.52, 0.3, 37.39], [-7.99, 0.22, 37.31], [-9.52, 2.96, 37.28], [-9.3, 4.55, 35.23], [-6.22, 0.26, 35.25], [-8.66, 1.61, 35.26], [-1.95, 0.29, 32.87], [-7.4, 3.57, 34.1], [-0.04, 2.84, 33.32]], "relaxed_positions_A": [[-0.87, 2.93, 6.8], [-3.35, 3.68, 7.84], [-4.12, 1.02, 7.83], [-4.93, 2.7, 8.49], [-2.52, 0.04, 8.49], [-1.7, 1.74, 9.11], [-0.88, 4.41, 9.1], [-3.28, 5.14, 10.3], [-4.04, 2.49, 10.3], [-0.79, 0.55, 11.46], [-1.62, 3.2, 11.47], [-2.42, 4.91, 12.07], [-4.83, 2.25, 12.08], [-4.05, 3.96, 12.69], [-3.21, 1.3, 12.69], [-0.84, 2.03, 13.86], [-1.58, 4.68, 13.86], [-3.21, 2.75, 15.02], [-4.05, 0.09, 15.02], [-4.84, 1.8, 15.64], [-2.42, 4.45, 15.64], [-1.63, 0.85, 16.26], [-0.79, 3.51, 16.26], [-3.25, 4.23, 17.42], [-4.0, 1.58, 17.42], [-0.79, 4.95, 18.59], [-1.63, 2.3, 18.59], [-2.42, 4.0, 19.2], [-4.84, 1.35, 19.2], [-4.05, 3.06, 19.82], [-3.21, 0.4, 19.82], [-0.84, 1.13, 20.98], [-1.58, 3.78, 20.98], [-3.21, 1.85, 22.15], [-4.05, 4.5, 22.15], [-4.84, 0.9, 22.77], [-2.42, 3.55, 22.77], [-1.63, 5.26, 23.38], [-0.79, 2.61, 23.38], [-3.25, 3.33, 24.55], [-4.0, 0.68, 24.55], [-0.79, 4.05, 25.71], [-1.63, 1.4, 25.71], [-2.41, 3.1, 26.33], [-4.84, 0.45, 26.32], [-4.03, 2.14, 26.95], [-3.22, 4.8, 26.95], [-0.86, 0.22, 28.11], [-1.65, 2.89, 28.11], [-3.23, 0.85, 29.3], [-4.16, 3.5, 29.23], [-4.86, 5.23, 29.85], [-2.64, 2.57, 30.08], [-1.89, 4.34, 30.7], [-1.03, 1.59, 30.83], [-4.16, 4.99, 31.8], [-5.71, 2.93, 6.8], [-8.19, 3.68, 7.84], [-8.96, 1.02, 7.83], [-0.1, 2.7, 8.49], [-7.36, 0.04, 8.49], [-6.53, 1.74, 9.11], [-5.72, 4.41, 9.1], [-8.11, 5.14, 10.3], [-8.87, 2.49, 10.3], [-5.63, 0.55, 11.46], [-6.46, 3.2, 11.47], [-7.25, 4.91, 12.07], [-9.67, 2.25, 12.08], [-8.88, 3.96, 12.69], [-8.05, 1.3, 12.69], [-5.67, 2.03, 13.86], [-6.42, 4.68, 13.86], [-8.05, 2.75, 15.02], [-8.88, 0.09, 15.02], [-9.67, 1.8, 15.64], [-7.26, 4.45, 15.64], [-6.46, 0.85, 16.26], [-5.63, 3.51, 16.26], [-8.09, 4.23, 17.42], [-8.84, 1.58, 17.42], [-5.63, 4.95, 18.59], [-6.46, 2.3, 18.59], [-7.26, 4.0, 19.2], [-9.67, 1.35, 19.2], [-8.88, 3.06, 19.82], [-8.05, 0.4, 19.82], [-5.67, 1.13, 20.98], [-6.42, 3.78, 20.98], [-8.05, 1.85, 22.15], [-8.88, 4.5, 22.15], [-9.67, 0.9, 22.77], [-7.26, 3.55, 22.77], [-6.46, 5.26, 23.38], [-5.63, 2.61, 23.38], [-8.09, 3.33, 24.55], [-8.84, 0.68, 24.55], [-5.63, 4.05, 25.71], [-6.46, 1.4, 25.71], [-7.25, 3.1, 26.33], [-9.67, 0.44, 26.33], [-8.85, 2.13, 26.98], [-8.07, 4.79, 26.98], [-5.69, 0.22, 28.11], [-6.47, 2.89, 28.08], [-8.14, 0.77, 29.53], [-9.11, 3.42, 29.47], [-0.2, 5.19, 29.93], [-7.44, 2.57, 30.1], [-6.52, 4.31, 30.66], [-5.64, 1.67, 30.57], [-9.43, 4.92, 31.95], [-3.9, 1.61, 43.7], [-1.49, 2.94, 43.63], [-3.9, 4.26, 43.7], [-6.32, 2.94, 41.61], [-3.15, 2.94, 41.53], [-4.65, 0.28, 41.53], [-3.9, 1.61, 39.49], [-1.48, 2.94, 39.51], [-3.9, 4.27, 39.49], [-6.3, 2.91, 37.35], [-3.12, 2.97, 37.43], [-4.69, 0.23, 37.46], [-3.58, 1.4, 35.48], [-1.65, 3.03, 35.18], [-3.93, 4.23, 35.31], [-7.31, 0.78, 32.14], [-4.09, 2.76, 32.06], [-5.23, 2.35, 34.09], [-8.74, 4.26, 43.7], [-6.32, 0.29, 43.63], [-8.73, 1.61, 43.7], [-1.48, 0.28, 41.61], [-7.99, 0.28, 41.53], [-9.49, 2.94, 41.53], [-8.74, 4.26, 39.49], [-6.32, 0.28, 39.51], [-8.74, 1.61, 39.49], [-1.48, 0.33, 37.47], [-7.98, 0.27, 37.39], [-9.48, 2.98, 37.33], [-9.12, 4.54, 35.3], [-6.24, 0.28, 35.3], [-8.72, 1.63, 35.27], [-2.02, 0.42, 32.79], [-7.24, 3.51, 34.13], [0.07, 2.98, 33.36]], "largest_force_eV_per_A": 0.031}, "notes_on_the_results": {"warnings": ["Alone, the slab of RhF₃ has states deep in its gap, as a face that isn't fully reconstructed does. Its bare levels, the dipole and the work may therefore be far from a real surface's, and so may the line-up where the crystals hardly bond.", "The joined cell has rearranged, moving an atom of Zn in LaZn₅ by 3.4 Å, and another search could end elsewhere.", "The crystals have begun to react or mix, and the values include that. These atoms have lost at least half of their shortest bonds to their own crystal, and are bonded to the other: 1 Zn of LaZn₅ (from Zn to Rh)."]}, "run_times": ["structure search with the learned potential PET-MAD and D3 (148 atoms): 436 s on 16 vCPUs (AMD EPYC).", "r²SCAN+rVV10 potentials and edges of a bulk crystal in our DFT code (8 atoms): 4 s on 16 vCPUs (AMD EPYC).", "HSE06 band edges of a bulk crystal in our DFT code (8 atoms): 6 s on 16 vCPUs (AMD EPYC).", "r²SCAN+rVV10 relaxation of a slab in our DFT code, 5 runs (36 to 148 atoms): 68 to 355 s each on 16 vCPUs (AMD EPYC).", "r²SCAN+rVV10 single point of a slab in our DFT code, 2 runs (148 atoms): 166 to 192 s each on 60 vCPUs (AMD EPYC, Intel Xeon).", "r²SCAN+rVV10 single point of a slab in our DFT code, 3 runs (36 to 112 atoms): 22 to 177 s each on 16 vCPUs (AMD EPYC, Intel Xeon)."]}